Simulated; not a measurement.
{"formula": "Rb5AgPoO2", "space_group": "P4/mmm", "property": "orbital make-up of the electronic states", "method": {"name": "r²SCAN+rVV10, with Löwdin's projections of the states", "program": "our DFT code", "known_error": "In our tests on 61 crystals, our DFT code and VASP agreed within 0.05 eV on a centre and 1 point on a share nine times in ten, but another choice of orbitals often changes a share by 10 to 60% of itself, and typically moves a centre by 0.1 eV, or by 0.3 for an early metal's d and 0.7 for a metal's p."}, "notes": ["Our DFT code projects the states on free atoms' orbitals, made orthogonal by Löwdin's method, and our own script averages over energy, so counts and shares are approximate.", "A shell's centre is the mean energy of the middle 80% of its filled states, over all its element's atoms, and its marks are the means around their 10% and 90% points. Its count includes its share of the bonds, so a formally empty shell has one too.", "What a shell has below the lowest energy that is counted, as in the 2s bands of N, O and F, is left out, so its count can be short.", "Energies are from the valence-band top, and states are counted down to −12 eV, or −17 for Rb 4p. A shell may have gaps between its marks, so its centre is a mean and needn't be a level. Weight in a distant band can pull a mark far out, and the centre too.", "The shares of the highest filled and the lowest empty state are means over any states that are degenerate with them. Those within 0.3 eV can differ, since a flatter band nearby can outweigh that state.", "These states are calculated without spin–orbit coupling, which would split Po 6p and Rb 4p.", "The remaining notes are on the crystal's structure and ground state.", "Nearly all the compounds of Po from which the hull is built are copies of like elements' compounds, so a missing competing phase is likelier than usual.", "r²SCAN+rVV10 puts Cu's and Ag's filled d levels too high, so such a compound's gap is typically 0.6 to 1.1 eV too narrow, and can close."], "caution": "Some of these results are doubtful; see the notes after them.", "structure": {"cell": {"a": 5.646, "c": 9.576}, "sites": [["Rb", "1a", 0, 0, 0], ["Rb", "4i", 0, 0.5, 0.2647], ["Ag", "1b", 0, 0, 0.5], ["Po", "1c", 0.5, 0.5, 0], ["O", "2g", 0, 0, 0.2905]], "relaxed_in": "r²SCAN+rVV10", "starting_structure": "a guess, made by putting other elements into another crystal's structure, with its cell estimated from like compounds, by learned potentials and a fit to DFT's volumes"}, "values": {"filled_shells": {"Rb 4p": {"electrons_per_atom": 6.0, "centre_eV": -11.23, "lower_mark_eV": -11.6, "upper_mark_eV": -10.9}, "Ag 4d": {"electrons_per_atom": 9.6, "centre_eV": -3.68, "lower_mark_eV": -4.4, "upper_mark_eV": -2.0}, "Po 6p": {"electrons_per_atom": 5.3, "centre_eV": -0.93, "lower_mark_eV": -1.2, "upper_mark_eV": -0.7}, "O 2p": {"electrons_per_atom": 5.3, "centre_eV": -1.31, "lower_mark_eV": -3.7, "upper_mark_eV": -0.2}}, "shares_within_0.3_eV_of_the_valence_band_top_percent": {"O 2p": 79, "Ag 4d": 15, "Po 6p": 1, "the rest": 5}, "shares_within_0.3_eV_of_the_conduction_band_bottom_percent": {"O 2p": 9, "Po 6p": 3, "Ag 4d": 3, "the rest": 85}, "shares_of_the_highest_filled_state_percent": {"O 2p": 82, "Ag 4d": 14, "Po 6p": 1, "the rest": 3}, "shares_of_the_lowest_empty_state_percent": {"O 2p": 10, "Ag 4d": 10, "the rest": 80}}, "ground_state": {"method": "r²SCAN+rVV10", "program": "our DFT code", "energy_above_hull_meV_per_atom": 0, "magnetic_order": "none"}, "notes_on_the_results": {"notes": ["The highest energy at which Rb 4p holds most of the states is −10.77 eV, and the next band begins 6.10 eV above that.", "The rest of the states lies in shells that aren't named, such as most elements' outer s, or in no orbital, as between the atoms. At the conduction-band bottom it is so large that the named shells are a poor description. Most metals' empty p shells aren't projected on, so their neighbours' counts and shares take in part of that weight."]}, "run_times": {"this_property": ["Our DFT code, r²SCAN+rVV10 single point with density of states (9 atoms, 75 k-points, 600-point k-mesh for the density of states): 29 s on 16 vCPUs (Intel Xeon)."]}}